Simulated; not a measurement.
{"series": "Adsorption of SiHCl3 on hydroxylated (0001) faces of semiconductors", "what_changes": "the compound", "about": "These values are gathered from the members' own records, and the series may have further members that aren't given here. A pair of members is compared in the methods that have both. The methods disagree on it if two put it in opposite orders, each by more than any stated margin, and it's otherwise too close to tell if one is within that margin. Signs are counted likewise. A percentage is null where the mean size is within the margin. Agreement between methods doesn't show that they're right.", "quantities": [{"quantity": "adsorption energy, in eV", "methods_and_checks": ["Plane-wave PAW DFT, with one adsorbate in a periodic slab's cell. A learned potential proposed the poses, r²SCAN+rVV10 relaxed the best, and the other functionals took its lowest structure, which they relaxed again on metals and left as it was elsewhere, so another form may be lower in them. Each value is for the lowest structure found in which the adsorbate stays whole, counted from the clean slab and the free adsorbate, and is negative for binding. A member that reacted in every start, or in effect in its lowest structure, is missing. Reactions weren't searched for and no barrier was calculated, so a member with no remark on a lower product may be only metastable too. Members can also differ in their cell, as each one's coverage shows, and unlike surfaces in their slab's thickness and in how fully they're ended."], "members": [{"member": "4H-SiC(0001), with one OH on each top Si atom", "note": "1.0 per nm²; no bond to the surface; its class is unchecked against measurements", "r²SCAN+rVV10": -0.37, "rev-vdW-DF2": -0.31, "RPBE-D3": -0.33, "HSE06-D3": -0.42, "ωB97M-V": -0.4}, {"member": "GaN(0001), with OH on three in four of the top Ga atoms and H₂O on the rest", "note": "1.0 per nm²; hydrogen-bonded; counted from a metastable form of the clean slab; the search also met a lower product of a reaction, at -1.52 eV in r²SCAN+rVV10; its class is unchecked against measurements", "r²SCAN+rVV10": -0.4, "rev-vdW-DF2": -0.34, "RPBE-D3": -0.35, "HSE06-D3": -0.46, "ωB97M-V": -0.42}, {"member": "hydroxylated wurtzite ZnO(0001), with 5.6 bridging OH per nm²", "note": "0.9 per nm²; Si bonded to the surface's O at 1.71 Å, hydrogen-bonded, with 3 Zn–O bonds of the slab opened; the search also met a lower product of a reaction, at -3.30 eV in r²SCAN+rVV10; its class is unchecked against measurements", "r²SCAN+rVV10": -1.79, "rev-vdW-DF2": -1.52, "RPBE-D3": -1.52, "HSE06-D3": -1.96, "ωB97M-V": -1.79}], "agreement": {"margin": 0.05, "all methods": {"on_each_member's_sign": {"agree": 3, "disagree": 0}, "on_each_pair's_order": {"agree": 2, "disagree": 0, "too_close_to_tell": 1}}, "rev-vdW-DF2 against r²SCAN+rVV10": {"on_each_member's_sign": {"agree": 3, "disagree": 0}, "on_each_pair's_order": {"agree": 2, "disagree": 0, "too_close_to_tell": 1}, "mean_difference": 0.13, "mean_absolute_difference_as_percent_of_the_mean_size": 15.2, "mean_absolute_difference_in_changes_between_members_as_percent_of_their_mean_size": 14.8}, "RPBE-D3 against r²SCAN+rVV10": {"on_each_member's_sign": {"agree": 3, "disagree": 0}, "on_each_pair's_order": {"agree": 2, "disagree": 0, "too_close_to_tell": 1}, "mean_difference": 0.12, "mean_absolute_difference_as_percent_of_the_mean_size": 14.1, "mean_absolute_difference_in_changes_between_members_as_percent_of_their_mean_size": 16.2}, "HSE06-D3 against r²SCAN+rVV10": {"on_each_member's_sign": {"agree": 3, "disagree": 0}, "on_each_pair's_order": {"agree": 2, "disagree": 0, "too_close_to_tell": 1}, "mean_difference": -0.0933, "mean_absolute_difference_as_percent_of_the_mean_size": 10.9, "mean_absolute_difference_in_changes_between_members_as_percent_of_their_mean_size": 8.5}, "ωB97M-V against r²SCAN+rVV10": {"on_each_member's_sign": {"agree": 3, "disagree": 0}, "on_each_pair's_order": {"agree": 2, "disagree": 0, "too_close_to_tell": 1}, "mean_difference": -0.0167, "mean_absolute_difference_as_percent_of_the_mean_size": 2.0, "mean_absolute_difference_in_changes_between_members_as_percent_of_their_mean_size": 2.1}}}]}